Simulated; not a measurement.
{"material": "Pnma LaAsTe(100) on R-3c AlF₃(10-11)", "family": "junctions of semiconductors and insulators", "design": {"substrate": "AlF3", "film": "LaAsTe", "fit": 1}, "method": "One abrupt interface between two stoichiometric slabs in vacuum, at 0 K, with the film strained to the substrate. Indices are on the axes of each space group's standard setting. Each crystal was relaxed beforehand in r²SCAN+rVV10 in VASP. The learned potential PET-MAD ranked its faces and endings, and with D3 chose the arrangement, and but for magnetic metals and some other magnets set the film's thinning and inner displacements and each slab's far face, which DFT holds as they are. r²SCAN+rVV10 in our DFT code (PAW, 480 eV, dipole correction) relaxed up to 6 Å on each side of the interface, and the same atoms of each slab alone, for up to three pairs of endings. The values are those of the pair with the highest work of separation less the cost of its two cuts, which is the potential's less what the bare slabs gain in DFT. Band edges are those of the unstrained bulk crystals in HSE06, plus any spin–orbit shift from r²SCAN in VASP, lined up by the atoms' potentials in each slab's middle, and followed to the interface along any field there.", "check_against_measurements": {"summary": "The valence offsets were compared with published measurements on 103 pairs, whatever face was measured, and the conduction offsets on 40, many of them derived from measured gaps. They were 0.91 and 0.93 eV off (root mean square). Half of the valence offsets were within 0.38 eV, but 19 missed by over 1 eV, and the worst by 3.9 eV. Sorted afterwards, those with a face that is said to be made neutral by a partly filled plane, or with a warning of a field, did no better than predicting no change, and those with a gap of over 6 eV were about 1.2 eV off. The work and the dipole are unchecked. About a fifth of the library was added after this comparison: most of its magnets, ordered alloys and semimetals, every crystal of over 24 atoms, and those with Pr, Nd or a noble gas.", "properties": {"valence offset": {"bar": "missed, with a mean error in a change of 0.92 eV, against a bar of 0.35 and 1.76 for predicting no change", "least_change_taken_as_resolved": "0.95 eV"}, "conduction offset": {"bar": "missed, with a mean error in a change of 0.70 eV, against a bar of 0.35 and 1.42 for predicting no change", "least_change_taken_as_resolved": "0.95 eV"}}}, "known_limit": "Our DFT code often warns that a k-mesh, which is shifted off Γ, lacks the crystal's symmetry. For 107 bulk crystals with that warning, the HSE06 gaps were within 0.1 eV of VASP's. Its effect on the slabs is untested.", "warnings": ["Spin–orbit coupling may close or invert LaAsTe's gap, which these edges don't allow for, so they may be out by a few tenths of an eV.", "Nothing tests how far the two crystals would react in time, or whether this interface could be grown. Other faces, endings or oxygen contents can give very different values."], "caution": "Some of these results are doubtful; see the notes after them.", "substrate": {"formula": "AlF3", "space_group": "R-3c", "lattice_lengths_A": [4.795, 4.795, 12.48], "face": "(10-11)", "cells_in_the_ending": 2, "outer_planes_before_relaxing": "F, F₂ at 0.4 Å, Al₂ at 1.0 Å, F₂ at 1.6 Å", "on_the_relaxed_bare_face": "each element's outermost atom lies at a depth of 0.0 Å for F and 1.5 Å for Al", "hse06_gap_eV": 10.75, "r2scan_rvv10_gap_without_spin_orbit_coupling_eV": 9.22, "spin_orbit_coupling_included": false, "bare_ionisation_energy_eV": 14.04, "bare_electron_affinity_eV": 3.3}, "film": {"formula": "LaAsTe", "space_group": "Pnma", "lattice_lengths_A": [7.898, 4.183, 10.36], "face": "(100)", "cells_in_the_ending": 1, "outer_planes_before_relaxing": "La, AsTe at 1.5 Å, AsTe at 2.9 Å", "on_the_relaxed_bare_face": "each element's outermost atom lies at a depth of 0.0 Å for La, 0.9 Å for Te and 1.2 Å for As", "note": "The lattice lengths are the unstrained crystal's, and the bare levels the strained film's.", "hse06_gap_eV": 0.46, "r2scan_rvv10_gap_without_spin_orbit_coupling_eV": 0.27, "spin_orbit_coupling_included": true, "bare_ionisation_energy_eV": 2.47, "bare_electron_affinity_eV": 2.02}, "fit": "2 cells of LaAsTe(100) on 4 of AlF₃(10-11), with [010] along [2-31-1], in 84.1 Å² and 232 atoms; the film is strained by +1.7% and −4.6% in the plane and +1.5% along its normal", "values": {"valence_offset_eV": 9.08, "conduction_offset_eV": -1.21, "work_of_separation_J_per_m2": 0.68, "shortest_distance_across_A": 2.57, "interface_dipole_eV": -2.49, "alignment": "straddling (type I), with the lower conduction edge in LaAsTe and the higher valence edge in LaAsTe"}, "standard_errors": {}, "definitions": {"valence_offset_eV": "The film's valence edge less the substrate's.", "conduction_offset_eV": "The film's conduction edge less the substrate's.", "work_of_separation_J_per_m2": "The energy to part the interface into two relaxed slabs, with the film still strained.", "shortest_distance_across_A": "The shortest distance between an atom of the substrate and one of the film.", "interface_dipole_eV": "How far joining raises the film's levels against the substrate's, from where a common vacuum level puts them."}, "search": ["the learned potential PET-MAD, with D3's dispersion, relaxed 32 placings, and has a work of separation of 0.83 J/m² for this one", "AlF₃(10-11) is made neutral by a partly filled outer plane, and ends, before relaxing and in 2 cells of its face, in F, F₂ at 0.4 Å, Al₂ at 1.0 Å, F₂ at 1.6 Å", "LaAsTe ends, before relaxing and in one cell of its face, in La, AsTe at 1.5 Å, AsTe at 2.9 Å"], "other_endings": [], "bonding": "shortest distance across 2.57 Å (La–F, the film's atom first); contacts within 1.17 times their covalent radii and 0.7 Å of both atoms' shortest: La–F 5.9 per nm² at 2.57–2.87 Å, Te–Al 1.2 per nm² at 2.57 Å", "structure": {"cell_A": [[-7.193, -4.384, 0.0], [4.795, -8.768, 0.0], [0.0, 0.0, 60.48]], "symbols": "F F F Al Al F F F F F F Al Al F F F F F F Al Al F F F F F F Al Al F F F F F F Al Al F F F F F F Al Al F F F F F F Al Al F F F F F F Al Al F F F F F F Al Al F F F F F F Al Al F F F F F F Al Al F F F F F F Al Al F F F F F F Al Al F F F F F F Al Al F F F F F F Al Al F F F F F F Al Al F F F F F F Al Al F F F F F F Al Al F F F F F F Al Al F F F F F F Al Al F F F La Te As As Te La La Te As As Te La La Te As As Te La La Te As As Te La La Te As As Te La La Te As As Te La La Te As As Te La La Te As As Te La La Te As As Te La La Te As As Te La La Te As As Te La La Te As As Te La", "substrate_atoms": 160, "positions_from_the_learned_potential_A": [[4.54, -8.57, 7.14], [0.14, -3.13, 8.42], [-2.34, -3.41, 7.23], [1.95, -3.61, 8.66], [-1.7, -3.61, 8.71], [-5.97, -4.31, 9.24], [-0.98, -5.08, 9.27], [-4.67, -6.45, 9.24], [-1.74, -2.35, 9.87], [1.38, -4.39, 10.14], [-3.34, -4.29, 9.68], [0.01, -5.33, 10.77], [-4.83, -5.07, 10.4], [-1.38, -6.22, 11.29], [-6.23, -6.11, 11.19], [-5.25, -3.81, 11.59], [-0.52, -3.84, 11.63], [-3.79, -5.88, 11.75], [-1.45, -1.5, 12.14], [-2.43, -6.78, 12.6], [0.03, -2.39, 12.6], [-3.35, -3.3, 13.19], [1.44, -3.3, 13.19], [-1.91, -5.36, 13.59], [0.48, -0.97, 13.59], [-3.35, -7.42, 13.99], [-0.96, -3.03, 13.99], [-4.8, -8.32, 14.58], [-2.4, -3.93, 14.58], [0.96, -4.83, 15.16], [-3.84, -4.83, 15.16], [-2.88, -2.51, 15.56], [-5.28, -6.89, 15.56], [-1.44, -4.57, 15.96], [-6.24, -4.57, 15.96], [-0.0, -5.47, 16.55], [-4.8, -5.47, 16.55], [-0.96, -1.99, 17.13], [-3.35, -6.37, 17.13], [0.48, -4.05, 17.53], [-4.31, -4.05, 17.53], [-0.96, -6.11, 17.93], [-5.75, -6.11, 17.93], [-2.4, -7.01, 18.52], [-0.0, -2.62, 18.52], [-3.84, -7.91, 19.1], [-1.44, -3.52, 19.1], [-0.48, -1.2, 19.5], [-2.88, -5.58, 19.5], [0.96, -3.26, 19.9], [-3.84, -3.26, 19.9], [-4.8, -8.54, 20.49], [-2.4, -4.16, 20.49], [-5.75, -5.06, 21.07], [-0.96, -5.06, 21.07], [-4.31, -7.12, 21.47], [-1.91, -2.74, 21.47], [1.44, -4.78, 21.93], [-3.34, -4.79, 21.92], [-0.01, -5.71, 22.44], [-4.8, -5.71, 22.39], [-1.45, -6.6, 23.18], [0.92, -2.21, 22.96], [-5.38, -4.31, 23.38], [-0.58, -4.3, 23.48], [-3.89, -6.32, 23.89], [-1.46, -1.93, 23.88], [-2.51, -7.3, 24.44], [0.01, -2.84, 24.32], [-3.33, -3.87, 24.78], [1.43, -3.77, 24.85], [-1.98, -5.95, 25.67], [0.61, -1.49, 25.41], [-3.39, -8.01, 25.82], [-0.91, -3.43, 25.86], [2.15, -4.37, 26.34], [-2.33, -4.33, 26.09], [-1.26, -0.84, 27.1], [-3.17, -3.99, 27.47], [-5.12, -7.54, 27.49], [2.14, -4.18, 7.14], [2.53, -7.51, 8.42], [0.05, -7.8, 7.23], [4.35, -7.99, 8.66], [0.7, -8.0, 8.71], [-3.57, -8.7, 9.24], [1.41, -9.46, 9.27], [-2.28, -10.83, 9.24], [0.66, -6.74, 9.87], [3.77, -8.77, 10.14], [-0.94, -8.67, 9.68], [2.41, -9.71, 10.77], [-2.43, -9.46, 10.4], [1.01, -10.61, 11.29], [-3.83, -10.5, 11.19], [-2.86, -8.2, 11.59], [1.88, -8.23, 11.63], [-1.39, -10.27, 11.75], [0.95, -5.88, 12.14], [-0.03, -11.16, 12.6], [2.43, -6.78, 12.6], [-0.96, -7.68, 13.19], [3.84, -7.68, 13.19], [0.48, -9.74, 13.59], [2.88, -5.36, 13.59], [-0.96, -11.8, 13.99], [1.44, -7.42, 13.99], [-2.4, -12.7, 14.58], [-0.0, -8.32, 14.58], [3.35, -9.22, 15.16], [-1.44, -9.22, 15.16], [-0.48, -6.89, 15.56], [-2.88, -11.28, 15.56], [0.96, -8.95, 15.96], [-3.84, -8.95, 15.96], [2.4, -9.85, 16.55], [-2.4, -9.85, 16.55], [1.44, -6.37, 17.13], [-0.96, -10.75, 17.13], [2.88, -8.43, 17.53], [-1.91, -8.43, 17.53], [1.44, -10.49, 17.93], [-3.35, -10.49, 17.93], [-0.0, -11.39, 18.52], [2.4, -7.01, 18.52], [-1.44, -12.29, 19.1], [0.96, -7.91, 19.1], [1.91, -5.58, 19.5], [-0.48, -9.97, 19.5], [3.35, -7.64, 19.9], [-1.44, -7.64, 19.9], [-2.4, -12.93, 20.49], [-0.0, -8.54, 20.49], [-3.35, -9.44, 21.07], [1.44, -9.44, 21.07], [-1.91, -11.5, 21.47], [0.48, -7.12, 21.47], [3.85, -9.15, 21.92], [-0.94, -9.16, 21.91], [2.41, -10.06, 22.41], [-2.39, -10.08, 22.4], [0.94, -10.98, 22.97], [3.38, -6.6, 23.08], [-2.92, -8.68, 23.43], [1.91, -8.67, 23.54], [-1.42, -10.67, 23.87], [0.95, -6.35, 23.9], [-0.02, -11.68, 24.26], [2.43, -7.18, 24.44], [-1.0, -8.2, 25.1], [3.89, -8.08, 25.09], [0.69, -10.37, 25.36], [2.92, -5.85, 25.55], [-5.66, -3.52, 25.72], [1.51, -7.89, 25.95], [-7.09, -4.47, 26.3], [0.16, -8.92, 26.1], [0.88, -5.36, 26.88], [-0.42, -9.48, 27.54], [-6.5, -3.98, 27.87], [-4.08, -8.24, 53.34], [0.24, -3.15, 52.51], [2.32, -6.63, 52.19], [-3.51, -9.28, 50.8], [-1.63, -12.62, 50.78], [-5.08, -6.52, 49.79], [2.85, -7.76, 49.34], [1.33, -4.96, 48.34], [-0.57, -1.63, 48.23], [-5.52, -5.59, 46.89], [-2.6, -10.97, 46.86], [-4.05, -8.25, 45.79], [3.75, -9.34, 45.35], [0.4, -3.3, 44.28], [2.27, -6.69, 44.25], [-3.5, -9.3, 42.88], [-6.43, -3.92, 42.85], [-4.98, -6.64, 41.78], [2.81, -7.74, 41.34], [1.37, -5.02, 40.27], [-0.5, -1.63, 40.24], [-5.52, -5.59, 38.87], [-2.6, -10.97, 38.84], [-4.05, -8.25, 37.77], [3.75, -9.34, 37.33], [0.4, -3.3, 36.27], [2.27, -6.69, 36.24], [-3.59, -9.32, 34.87], [-1.66, -12.64, 34.83], [-4.97, -6.63, 33.78], [2.73, -7.68, 33.34], [1.38, -4.98, 32.42], [-0.5, -1.63, 32.25], [-5.42, -5.59, 30.92], [-2.73, -10.85, 30.77], [3.74, -9.29, 29.67], [-0.48, -6.05, 53.34], [-3.36, -5.35, 52.51], [-1.28, -8.82, 52.19], [0.08, -7.09, 50.8], [1.96, -10.43, 50.78], [-1.48, -4.33, 49.79], [-0.75, -9.95, 49.34], [-2.26, -7.15, 48.34], [-4.16, -3.82, 48.23], [-1.93, -3.4, 46.89], [1.0, -8.78, 46.86], [-0.45, -6.05, 45.79], [0.15, -11.53, 45.35], [-3.2, -5.49, 44.28], [-1.33, -8.88, 44.25], [0.1, -7.11, 42.88], [-2.83, -1.73, 42.85], [-1.38, -4.45, 41.78], [-0.78, -9.93, 41.34], [-2.23, -7.21, 40.27], [-4.1, -3.82, 40.24], [-1.93, -3.4, 38.87], [1.0, -8.78, 38.84], [-0.45, -6.05, 37.77], [0.15, -11.53, 37.33], [-3.2, -5.49, 36.27], [-1.33, -8.88, 36.24], [-0.01, -7.13, 34.86], [1.94, -10.44, 34.83], [-1.38, -4.42, 33.77], [-0.85, -9.88, 33.33], [-2.21, -7.17, 32.41], [-4.1, -3.79, 32.18], [-1.85, -3.4, 30.88], [0.89, -8.69, 30.7], [0.04, -11.52, 29.56]], "relaxed_positions_A": [[4.54, -8.57, 7.14], [0.14, -3.13, 8.42], [-2.34, -3.41, 7.23], [1.95, -3.61, 8.66], [-1.7, -3.61, 8.71], [-5.97, -4.31, 9.24], [-0.98, -5.08, 9.27], [-4.67, -6.45, 9.24], [-1.74, -2.35, 9.87], [1.38, -4.39, 10.14], [-3.34, -4.29, 9.68], [0.01, -5.33, 10.77], [-4.83, -5.07, 10.4], [-1.38, -6.22, 11.29], [-6.23, -6.11, 11.19], [-5.25, -3.81, 11.59], [-0.52, -3.84, 11.63], [-3.79, -5.88, 11.75], [-1.45, -1.5, 12.14], [-2.43, -6.78, 12.6], [0.03, -2.39, 12.6], [-3.35, -3.3, 13.19], [1.44, -3.3, 13.19], [-1.91, -5.36, 13.59], [0.48, -0.97, 13.59], [-3.35, -7.42, 13.99], [-0.96, -3.03, 13.99], [-4.8, -8.32, 14.58], [-2.4, -3.93, 14.58], [0.96, -4.83, 15.16], [-3.84, -4.83, 15.16], [-2.88, -2.51, 15.56], [-5.28, -6.89, 15.56], [-1.44, -4.57, 15.96], [-6.24, -4.57, 15.96], [0.0, -5.47, 16.55], [-4.8, -5.47, 16.55], [-0.96, -1.99, 17.13], [-3.35, -6.37, 17.13], [0.48, -4.05, 17.53], [-4.31, -4.05, 17.53], [-0.96, -6.11, 17.93], [-5.75, -6.11, 17.93], [-2.4, -7.01, 18.52], [0.0, -2.62, 18.52], [-3.84, -7.91, 19.1], [-1.44, -3.52, 19.1], [-0.48, -1.2, 19.5], [-2.88, -5.58, 19.5], [0.96, -3.26, 19.9], [-3.84, -3.26, 19.9], [-4.8, -8.54, 20.49], [-2.4, -4.16, 20.49], [-5.75, -5.06, 21.07], [-0.96, -5.06, 21.07], [-4.31, -7.12, 21.47], [-1.91, -2.74, 21.47], [1.42, -4.78, 21.88], [-3.33, -4.81, 21.87], [-0.02, -5.72, 22.48], [-4.77, -5.7, 22.45], [-1.42, -6.61, 23.23], [0.93, -2.2, 22.94], [-5.27, -4.26, 23.38], [-0.58, -4.28, 23.43], [-3.83, -6.35, 23.87], [-1.42, -1.93, 23.84], [-2.45, -7.34, 24.57], [0.03, -2.85, 24.32], [-3.28, -3.82, 24.85], [1.46, -3.78, 24.77], [-2.05, -5.92, 25.71], [0.63, -1.49, 25.32], [-3.48, -8.0, 25.84], [-0.9, -3.42, 25.81], [2.07, -4.38, 26.34], [-2.3, -4.31, 26.18], [-1.25, -0.96, 26.96], [-3.19, -3.93, 27.53], [-5.33, -7.47, 27.38], [2.14, -4.18, 7.14], [2.53, -7.51, 8.42], [0.05, -7.8, 7.23], [4.35, -7.99, 8.66], [0.7, -8.0, 8.71], [-3.57, -8.7, 9.24], [1.41, -9.46, 9.27], [-2.28, -10.83, 9.24], [0.66, -6.74, 9.87], [3.77, -8.77, 10.14], [-0.94, -8.67, 9.68], [2.41, -9.71, 10.77], [-2.43, -9.46, 10.4], [1.01, -10.61, 11.29], [-3.83, -10.5, 11.19], [-2.86, -8.2, 11.59], [1.88, -8.23, 11.63], [-1.39, -10.27, 11.75], [0.95, -5.88, 12.14], [-0.03, -11.16, 12.6], [2.43, -6.78, 12.6], [-0.96, -7.68, 13.19], [3.84, -7.68, 13.19], [0.48, -9.74, 13.59], [2.88, -5.36, 13.59], [-0.96, -11.8, 13.99], [1.44, -7.42, 13.99], [-2.4, -12.7, 14.58], [0.0, -8.32, 14.58], [3.35, -9.22, 15.16], [-1.44, -9.22, 15.16], [-0.48, -6.89, 15.56], [-2.88, -11.28, 15.56], [0.96, -8.95, 15.96], [-3.84, -8.95, 15.96], [2.4, -9.85, 16.55], [-2.4, -9.85, 16.55], [1.44, -6.37, 17.13], [-0.96, -10.75, 17.13], [2.88, -8.43, 17.53], [-1.91, -8.43, 17.53], [1.44, -10.49, 17.93], [-3.35, -10.49, 17.93], [0.0, -11.39, 18.52], [2.4, -7.01, 18.52], [-1.44, -12.29, 19.1], [0.96, -7.91, 19.1], [1.91, -5.58, 19.5], [-0.48, -9.97, 19.5], [3.35, -7.64, 19.9], [-1.44, -7.64, 19.9], [-2.4, -12.93, 20.49], [0.0, -8.54, 20.49], [-3.35, -9.44, 21.07], [1.44, -9.44, 21.07], [-1.91, -11.5, 21.47], [0.48, -7.12, 21.47], [3.85, -9.18, 21.87], [-0.96, -9.17, 21.87], [2.41, -10.05, 22.45], [-2.4, -10.09, 22.47], [0.97, -10.96, 23.0], [3.37, -6.57, 23.12], [-2.86, -8.67, 23.46], [1.96, -8.64, 23.45], [-1.4, -10.69, 23.85], [0.97, -6.31, 23.85], [0.03, -11.6, 24.38], [2.37, -7.21, 24.52], [-1.03, -8.18, 25.29], [3.9, -8.05, 25.08], [0.66, -10.29, 25.42], [2.86, -5.86, 25.58], [-5.64, -3.63, 25.7], [1.41, -7.98, 25.79], [-7.11, -4.51, 26.25], [0.03, -8.96, 26.55], [0.73, -5.33, 26.72], [-1.15, -10.15, 27.04], [-6.62, -4.01, 27.82], [-4.3, -8.01, 53.15], [0.02, -2.91, 52.33], [2.09, -6.39, 52.0], [-3.74, -9.04, 50.61], [-1.85, -12.39, 50.59], [-5.3, -6.28, 49.6], [2.63, -7.52, 49.15], [1.11, -4.72, 48.15], [-0.79, -1.39, 48.04], [-5.75, -5.35, 46.7], [-2.82, -10.73, 46.67], [-4.27, -8.01, 45.6], [3.52, -9.1, 45.16], [0.17, -3.06, 44.09], [2.05, -6.45, 44.06], [-3.72, -9.06, 42.69], [-6.65, -3.68, 42.66], [-5.2, -6.41, 41.59], [2.59, -7.5, 41.15], [1.14, -4.78, 40.08], [-0.72, -1.39, 40.06], [-5.75, -5.35, 38.68], [-2.82, -10.73, 38.65], [-4.27, -8.01, 37.58], [3.52, -9.1, 37.15], [0.17, -3.06, 36.08], [2.05, -6.45, 36.05], [-3.78, -9.1, 34.7], [-1.84, -12.48, 34.58], [-5.13, -6.51, 33.57], [2.53, -7.35, 33.22], [1.11, -4.77, 32.11], [-0.84, -1.36, 32.23], [-5.65, -5.33, 30.82], [-2.98, -10.67, 30.54], [3.54, -9.14, 29.47], [-0.7, -5.81, 53.15], [-3.58, -5.11, 52.33], [-1.5, -8.58, 52.0], [-0.14, -6.85, 50.61], [1.74, -10.19, 50.59], [-1.71, -4.09, 49.6], [-0.97, -9.71, 49.15], [-2.48, -6.91, 48.15], [-4.38, -3.58, 48.04], [-2.15, -3.16, 46.7], [0.77, -8.54, 46.67], [-0.67, -5.82, 45.6], [-0.07, -11.29, 45.16], [-3.42, -5.25, 44.09], [-1.55, -8.64, 44.06], [-0.12, -6.87, 42.69], [-3.05, -1.49, 42.66], [-1.6, -4.21, 41.59], [-1.0, -9.69, 41.15], [-2.45, -6.97, 40.08], [-4.32, -3.58, 40.06], [-2.15, -3.16, 38.68], [0.77, -8.54, 38.65], [-0.67, -5.82, 37.58], [-0.07, -11.29, 37.15], [-3.42, -5.25, 36.08], [-1.55, -8.64, 36.05], [-0.25, -6.9, 34.58], [1.73, -10.2, 34.57], [-1.6, -4.22, 33.59], [-1.14, -9.65, 33.19], [-2.33, -6.96, 32.13], [-4.38, -3.51, 32.1], [-2.17, -3.05, 30.72], [0.51, -8.21, 28.97], [-0.23, -11.39, 29.29]], "largest_force_eV_per_A": 0.059}, "notes_on_the_results": {"warnings": ["AlF₃'s bare levels, and so the dipole, are those of its partly filled plane, and may be far from a real surface's. So may the line-up, where the crystals hardly bond.", "Alone, the slab of LaAsTe has states deep in its gap, as a face that isn't fully reconstructed does. Its bare levels, the dipole and the work may therefore be far from a real surface's, and so may the line-up where the crystals hardly bond.", "The joined cell has next to no gap in r²SCAN, so the offsets depend on how the states there are filled.", "The joined cell has rearranged, moving an atom of F in AlF₃ by 1.6 Å and an atom of Te in LaAsTe by 1.7 Å, and another search could end elsewhere.", "The crystals have begun to react or mix, and the values include that. These atoms have lost at least half of their shortest bonds to their own crystal, and are bonded to the other: 1 Te of LaAsTe (from La to Al).", "Alone, the slab of AlF₃ has rearranged, moving an atom of F by 1.7 Å. Its bare levels are that slab's, and the work is measured against it."]}, "run_times": ["structure search with the learned potential PET-MAD and D3 (232 atoms): 1,470 s on 16 vCPUs (AMD EPYC).", "r²SCAN+rVV10 potentials and edges of a bulk crystal in our DFT code, 2 runs (8 to 12 atoms): 9 to 10 s each on 16 vCPUs (AMD EPYC, Intel Xeon).", "HSE06 band edges of a bulk crystal in our DFT code, 2 runs (8 to 12 atoms): 10 to 24 s each on 16 vCPUs (AMD EPYC, Intel Xeon).", "r²SCAN+rVV10 relaxation of a slab in our DFT code, 3 runs (72 to 232 atoms): 136 to 1,455 s each on 16 vCPUs (Intel Xeon).", "r²SCAN+rVV10 single point of a slab in our DFT code, 3 runs (72 to 232 atoms): 80 to 366 s each on 16 vCPUs (Intel Xeon)."]}